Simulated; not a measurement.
{"material": "R-3m RbErO₂(0001) on Pnma LaYO₃(110)", "family": "junctions of semiconductors and insulators", "design": {"substrate": "LaYO3", "film": "RbErO2", "fit": 1}, "method": "One abrupt interface between two stoichiometric slabs in vacuum, at 0 K, with the film strained to the substrate. Indices are on the axes of each space group's standard setting. Each crystal was relaxed beforehand in r²SCAN+rVV10 in VASP. The learned potential PET-MAD ranked its faces and endings, and with D3 chose the arrangement, and but for magnetic metals and some other magnets set the film's thinning and inner displacements and each slab's far face, which DFT holds as they are. r²SCAN+rVV10 in our DFT code (PAW, 480 eV, dipole correction) relaxed up to 6 Å on each side of the interface, and the same atoms of each slab alone, for up to three pairs of endings. The values are those of the pair with the highest work of separation less the cost of its two cuts, which is the potential's less what the bare slabs gain in DFT. Band edges are those of the unstrained bulk crystals in HSE06, plus any spin–orbit shift from r²SCAN in VASP, lined up by the atoms' potentials in each slab's middle, and followed to the interface along any field there.", "check_against_measurements": {"summary": "The valence offsets were compared with published measurements on 103 pairs, whatever face was measured, and the conduction offsets on 40, many of them derived from measured gaps. They were 0.91 and 0.93 eV off (root mean square). Half of the valence offsets were within 0.38 eV, but 19 missed by over 1 eV, and the worst by 3.9 eV. Sorted afterwards, those with a face that is said to be made neutral by a partly filled plane, or with a warning of a field, did no better than predicting no change, and those with a gap of over 6 eV were about 1.2 eV off. The work and the dipole are unchecked. About a fifth of the library was added after this comparison: most of its magnets, ordered alloys and semimetals, every crystal of over 24 atoms, and those with Pr, Nd or a noble gas.", "properties": {"valence offset": {"bar": "missed, with a mean error in a change of 0.92 eV, against a bar of 0.35 and 1.76 for predicting no change", "least_change_taken_as_resolved": "0.95 eV"}, "conduction offset": {"bar": "missed, with a mean error in a change of 0.70 eV, against a bar of 0.35 and 1.42 for predicting no change", "least_change_taken_as_resolved": "0.95 eV"}}}, "known_limit": "Where our DFT code holds a lanthanide's 4f shell in the core, it uses pslibrary's PAW files with an added f projector. That projector was set by agreement with VASP, so a repeat in VASP isn't wholly independent.", "warnings": ["The 4f electrons of Er are held in the core, as for a trivalent atom, by pslibrary's PAW files with an added f projector that was set by agreement with VASP.", "Nothing tests how far the two crystals would react in time, or whether this interface could be grown. Other faces, endings or oxygen contents can give very different values."], "caution": "Some of these results are doubtful; see the notes after them.", "substrate": {"formula": "LaYO3", "space_group": "Pnma", "lattice_lengths_A": [6.075, 8.487, 5.868], "face": "(110)", "cells_in_the_ending": 1, "outer_planes_before_relaxing": "La, O₂ at 0.4 Å, O at 0.9 Å, Y₂ at 1.5 Å (the cut goes through a plane of LaO₃, and leaves it partly filled, with O₂)", "on_the_relaxed_bare_face": "each element's outermost atom lies at a depth of 0.0 Å for La, 0.2 Å for O and 1.3 Å for Y", "hse06_gap_eV": 6.36, "r2scan_rvv10_gap_without_spin_orbit_coupling_eV": 4.99, "spin_orbit_coupling_included": true, "bare_ionisation_energy_eV": 5.27, "bare_electron_affinity_eV": -1.08}, "film": {"formula": "RbErO2", "space_group": "R-3m", "lattice_lengths_A": [3.425, 3.425, 19.4], "face": "(0001)", "cells_in_the_ending": 2, "outer_planes_before_relaxing": "Rb, O₂ at 2.1 Å", "on_the_relaxed_bare_face": "each element's outermost atom lies at a depth of 0.0 Å for Rb, 1.8 Å for O and 2.9 Å for Er", "note": "The lattice lengths are the unstrained crystal's, and the bare levels the strained film's.", "hse06_gap_eV": 5.09, "r2scan_rvv10_gap_without_spin_orbit_coupling_eV": 4.09, "spin_orbit_coupling_included": true, "bare_ionisation_energy_eV": 2.2, "bare_electron_affinity_eV": -2.89}, "fit": "6 cells of RbErO₂(0001) on 1 of LaYO₃(110), with [1-100] along [001], in 61.2 Å² and 152 atoms; the film is strained by +1.6% and −1.1% in the plane and −0.1% along its normal", "values": {"valence_offset_eV": 1.9, "conduction_offset_eV": 0.63, "work_of_separation_J_per_m2": 0.43, "shortest_distance_across_A": 2.75, "interface_dipole_eV": -1.18, "alignment": "staggered (type II), with the lower conduction edge in LaYO₃ and the higher valence edge in RbErO₂"}, "standard_errors": {}, "definitions": {"valence_offset_eV": "The film's valence edge less the substrate's.", "conduction_offset_eV": "The film's conduction edge less the substrate's.", "work_of_separation_J_per_m2": "The energy to part the interface into two relaxed slabs, with the film still strained.", "shortest_distance_across_A": "The shortest distance between an atom of the substrate and one of the film.", "interface_dipole_eV": "How far joining raises the film's levels against the substrate's, from where a common vacuum level puts them."}, "search": ["the learned potential PET-MAD, with D3's dispersion, relaxed 32 placings, and has a work of separation of 0.45 J/m² for this one", "LaYO₃ ends, before relaxing and in one cell of its face, in La, O₂ at 0.4 Å, O at 0.9 Å, Y₂ at 1.5 Å (the cut goes through a plane of LaO₃, and leaves it partly filled, with O₂)", "RbErO₂(0001) is made neutral by a partly filled outer plane, and ends, before relaxing and in 2 cells of its face, in Rb, O₂ at 2.1 Å", "the potential has no spin, and was given Y in place of Er"], "other_endings": [], "bonding": "shortest distance across 2.75 Å (Rb–O, the film's atom first); contacts within 1.17 times their covalent radii and 0.7 Å of both atoms' shortest: Rb–O 6.5 per nm² at 2.75–3.09 Å, Rb–Y 1.6 per nm² at 3.06 Å, Rb–La 1.6 per nm² at 3.44 Å", "structure": {"cell_A": [[5.868, 0.0, 0.0], [0.0, 10.437, 0.0], [0.0, 0.0, 53.76]], "symbols": "La O O O Y Y O O La O O La O O Y Y O O La O O La O O Y Y O O La O O La O O Y Y O O La O O La O O Y Y O O La O O La O O Y Y O O La O O La O O Y Y O O La O O La O O Y Y O O O La Rb O O Er Er O O Rb Rb O O Er Er O O Rb Rb O O Er Er O O Rb Rb O O Er Er O O Rb Rb O O Er Er O O Rb Rb O O Er Er O O Rb Rb O O Er Er O O Rb Rb O O Er Er O O Rb Rb O O Er Er O O Rb", "substrate_atoms": 80, "positions_from_the_learned_potential_A": [[0.0, 0.41, 6.77], [0.98, 8.81, 7.09], [3.73, 0.08, 7.17], [5.11, 2.58, 7.45], [3.12, 2.03, 8.14], [0.06, 7.21, 8.18], [1.22, 0.8, 8.69], [2.2, 3.8, 9.03], [2.73, 9.2, 8.92], [4.95, 5.61, 9.34], [1.75, 7.03, 9.41], [0.0, 3.44, 9.5], [5.05, 8.65, 9.51], [4.03, 1.31, 9.93], [5.86, 0.15, 10.56], [2.99, 5.4, 10.4], [1.8, 9.46, 11.12], [0.74, 2.08, 11.47], [0.1, 7.22, 11.52], [4.04, 3.84, 11.69], [1.2, 5.17, 11.82], [3.01, 1.76, 12.01], [3.7, 6.89, 12.03], [4.74, 10.0, 12.35], [2.93, 8.84, 12.97], [0.0, 3.62, 12.97], [1.13, 7.68, 13.58], [2.17, 0.34, 13.91], [2.84, 5.52, 13.96], [4.74, 2.06, 14.14], [1.81, 3.41, 14.27], [5.77, 10.39, 14.45], [5.1, 5.13, 14.5], [4.06, 8.23, 14.82], [0.0, 7.07, 15.44], [2.93, 1.85, 15.44], [1.81, 5.91, 16.05], [0.76, 9.01, 16.38], [0.09, 3.75, 16.43], [4.06, 0.29, 16.61], [1.13, 1.64, 16.74], [3.03, 8.62, 16.92], [3.7, 3.37, 16.97], [4.74, 6.47, 17.29], [2.93, 5.3, 17.91], [0.0, 0.08, 17.91], [1.13, 4.14, 18.52], [2.17, 7.24, 18.85], [2.84, 1.99, 18.9], [4.74, 8.96, 19.08], [1.81, 10.31, 19.21], [5.77, 6.85, 19.39], [5.1, 1.6, 19.44], [4.06, 4.7, 19.76], [0.0, 3.54, 20.38], [2.93, 8.75, 20.38], [1.8, 2.35, 20.96], [0.75, 5.48, 21.34], [0.06, 0.16, 21.25], [4.12, 7.21, 21.54], [1.13, 8.53, 21.71], [3.03, 5.14, 21.77], [3.67, 10.28, 21.92], [4.68, 2.93, 22.2], [2.9, 1.78, 22.79], [0.03, 6.99, 22.97], [1.01, 0.72, 23.32], [2.05, 3.74, 23.74], [2.89, 8.94, 23.93], [4.66, 5.34, 23.94], [1.91, 6.83, 24.21], [5.63, 3.18, 24.32], [5.08, 8.54, 24.4], [4.05, 1.13, 24.74], [0.11, 10.42, 25.05], [2.93, 5.12, 25.11], [2.02, 9.82, 25.94], [0.77, 1.95, 26.1], [3.78, 3.55, 26.29], [2.83, 1.55, 26.78], [0.25, 0.29, 46.99], [2.04, 0.29, 45.04], [5.09, 8.98, 45.15], [4.05, 0.29, 44.04], [1.14, 8.98, 43.9], [0.12, 0.29, 42.76], [3.12, 8.98, 42.81], [5.07, 8.99, 40.71], [2.13, 0.29, 40.71], [1.15, 8.99, 38.61], [4.08, 0.29, 38.61], [3.11, 8.99, 37.48], [0.18, 0.29, 37.48], [5.07, 8.99, 36.36], [2.14, 0.29, 36.36], [4.09, 0.29, 34.26], [1.15, 8.99, 34.26], [0.2, 0.31, 32.2], [3.11, 9.0, 32.2], [2.16, 0.29, 30.99], [5.08, 8.96, 31.08], [4.09, 0.33, 29.87], [1.15, 8.98, 29.91], [0.04, 0.07, 28.15], [0.25, 3.77, 46.99], [2.04, 3.76, 45.04], [5.09, 2.03, 45.15], [4.05, 3.76, 44.04], [1.14, 2.02, 43.9], [0.12, 3.76, 42.76], [3.12, 2.03, 42.81], [5.07, 2.03, 40.71], [2.13, 3.77, 40.71], [1.15, 2.03, 38.61], [4.08, 3.77, 38.61], [3.11, 2.03, 37.48], [0.18, 3.77, 37.48], [5.07, 2.03, 36.36], [2.14, 3.77, 36.36], [4.09, 3.77, 34.26], [1.15, 2.03, 34.26], [0.23, 3.75, 32.18], [3.11, 2.03, 32.17], [2.18, 3.77, 30.93], [5.08, 2.04, 31.04], [4.16, 3.76, 29.95], [1.18, 1.99, 29.74], [0.04, 3.91, 27.99], [0.25, 7.24, 46.99], [2.04, 7.24, 45.04], [5.09, 5.5, 45.15], [4.05, 7.24, 44.04], [1.14, 5.5, 43.9], [0.12, 7.24, 42.76], [3.12, 5.5, 42.81], [5.07, 5.51, 40.71], [2.13, 7.25, 40.71], [1.15, 5.51, 38.61], [4.08, 7.25, 38.61], [3.11, 5.51, 37.48], [0.18, 7.25, 37.48], [5.07, 5.51, 36.36], [2.14, 7.25, 36.36], [4.09, 7.25, 34.26], [1.15, 5.51, 34.26], [0.22, 7.26, 32.23], [3.12, 5.5, 32.18], [2.19, 7.24, 30.97], [5.09, 5.52, 31.05], [4.2, 7.26, 29.93], [1.17, 5.54, 29.88], [0.42, 7.29, 27.88]], "relaxed_positions_A": [[0.0, 0.41, 6.77], [0.98, 8.81, 7.09], [3.73, 0.08, 7.17], [5.11, 2.58, 7.45], [3.12, 2.03, 8.14], [0.06, 7.21, 8.18], [1.22, 0.8, 8.69], [2.2, 3.8, 9.03], [2.73, 9.2, 8.92], [4.95, 5.61, 9.34], [1.75, 7.03, 9.41], [0.0, 3.44, 9.5], [5.05, 8.65, 9.51], [4.03, 1.31, 9.93], [5.86, 0.15, 10.56], [2.99, 5.4, 10.4], [1.8, 9.46, 11.12], [0.74, 2.08, 11.47], [0.1, 7.22, 11.52], [4.04, 3.84, 11.69], [1.2, 5.17, 11.82], [3.01, 1.76, 12.01], [3.7, 6.89, 12.03], [4.74, 10.0, 12.35], [2.93, 8.84, 12.97], [0.0, 3.62, 12.97], [1.13, 7.68, 13.58], [2.17, 0.34, 13.91], [2.84, 5.52, 13.96], [4.74, 2.06, 14.14], [1.81, 3.41, 14.27], [5.77, 10.39, 14.45], [5.1, 5.13, 14.5], [4.06, 8.23, 14.82], [0.0, 7.07, 15.44], [2.93, 1.85, 15.44], [1.81, 5.91, 16.05], [0.76, 9.01, 16.38], [0.09, 3.75, 16.43], [4.06, 0.29, 16.61], [1.13, 1.64, 16.74], [3.03, 8.62, 16.92], [3.7, 3.37, 16.97], [4.74, 6.47, 17.29], [2.93, 5.3, 17.91], [0.0, 0.08, 17.91], [1.13, 4.14, 18.52], [2.17, 7.24, 18.85], [2.84, 1.99, 18.9], [4.74, 8.96, 19.08], [1.81, 10.31, 19.21], [5.77, 6.85, 19.39], [5.1, 1.6, 19.44], [4.06, 4.7, 19.76], [0.0, 3.54, 20.38], [2.93, 8.75, 20.38], [1.81, 2.37, 20.97], [0.74, 5.48, 21.33], [0.06, 0.16, 21.28], [4.12, 7.23, 21.55], [1.11, 8.51, 21.65], [3.02, 5.16, 21.8], [3.67, 10.29, 21.89], [4.7, 2.9, 22.2], [2.91, 1.79, 22.81], [0.04, 6.98, 22.97], [1.08, 0.64, 23.34], [2.09, 3.75, 23.76], [2.94, 8.94, 23.89], [4.66, 5.35, 23.96], [1.97, 6.79, 24.09], [5.64, 3.17, 24.33], [5.13, 8.54, 24.39], [4.13, 1.11, 24.69], [0.16, 10.4, 25.09], [2.95, 5.13, 25.15], [2.09, 9.8, 25.92], [0.85, 1.94, 26.08], [3.88, 3.53, 26.21], [2.9, 1.53, 26.81], [0.25, 0.29, 46.9], [2.04, 0.29, 44.95], [5.1, 8.99, 45.05], [4.05, 0.29, 43.94], [1.14, 8.99, 43.81], [0.12, 0.29, 42.67], [3.13, 8.99, 42.72], [5.07, 8.99, 40.62], [2.13, 0.29, 40.62], [1.15, 8.99, 38.52], [4.09, 0.29, 38.52], [3.11, 8.99, 37.39], [0.18, 0.29, 37.39], [5.07, 8.99, 36.26], [2.14, 0.29, 36.26], [4.09, 0.29, 34.16], [1.16, 8.99, 34.16], [0.19, 0.31, 32.07], [3.11, 9.0, 32.07], [2.16, 0.29, 30.92], [5.07, 8.96, 31.01], [4.08, 0.34, 29.8], [1.14, 8.97, 29.86], [0.07, 0.1, 28.14], [0.25, 3.77, 46.9], [2.04, 3.77, 44.95], [5.1, 2.03, 45.05], [4.05, 3.77, 43.94], [1.14, 2.03, 43.81], [0.12, 3.77, 42.67], [3.13, 2.03, 42.72], [5.07, 2.03, 40.62], [2.13, 3.77, 40.62], [1.15, 2.03, 38.52], [4.09, 3.77, 38.52], [3.11, 2.03, 37.39], [0.18, 3.77, 37.39], [5.07, 2.03, 36.26], [2.14, 3.77, 36.26], [4.09, 3.77, 34.16], [1.16, 2.03, 34.16], [0.23, 3.75, 32.06], [3.11, 2.03, 32.04], [2.18, 3.78, 30.86], [5.07, 2.04, 30.97], [4.16, 3.76, 29.88], [1.18, 1.99, 29.7], [0.07, 3.89, 27.98], [0.25, 7.25, 46.9], [2.04, 7.25, 44.95], [5.1, 5.51, 45.05], [4.05, 7.25, 43.94], [1.14, 5.51, 43.81], [0.12, 7.25, 42.67], [3.13, 5.51, 42.72], [5.07, 5.51, 40.62], [2.13, 7.25, 40.62], [1.15, 5.51, 38.52], [4.09, 7.25, 38.52], [3.11, 5.51, 37.39], [0.18, 7.25, 37.39], [5.07, 5.51, 36.26], [2.14, 7.25, 36.26], [4.09, 7.25, 34.16], [1.16, 5.51, 34.16], [0.21, 7.26, 32.1], [3.11, 5.5, 32.05], [2.18, 7.24, 30.89], [5.08, 5.52, 30.97], [4.19, 7.26, 29.87], [1.16, 5.54, 29.81], [0.28, 7.28, 27.88]], "largest_force_eV_per_A": 0.037}, "notes_on_the_results": {"warnings": ["LaYO₃'s bare levels, and so the dipole, are those of its partly filled plane, and may be far from a real surface's. So may the line-up, where the crystals hardly bond.", "Alone, the slab of RbErO₂ has states deep in its gap, as a face that isn't fully reconstructed does. Its bare levels, the dipole and the work may therefore be far from a real surface's, and so may the line-up where the crystals hardly bond."]}, "run_times": ["structure search with the learned potential PET-MAD and D3 (152 atoms): 310 s on 16 vCPUs (AMD EPYC).", "r²SCAN+rVV10 potentials and edges of a bulk crystal in our DFT code, 2 runs (4 to 20 atoms): 5 to 8 s each on 16 vCPUs (AMD EPYC).", "HSE06 band edges of a bulk crystal in our DFT code (20 atoms): 29 s on 60 vCPUs (AMD EPYC).", "HSE06 band edges of a bulk crystal in our DFT code (4 atoms): 30 s on 16 vCPUs (Intel Xeon).", "r²SCAN+rVV10 relaxation of a slab in our DFT code (152 atoms): 2,367 s on 16 vCPUs (Intel Xeon).", "r²SCAN+rVV10 single point of a slab in our DFT code, 3 runs (72 to 152 atoms): 50 to 305 s each on 16 vCPUs (Intel Xeon).", "r²SCAN+rVV10 relaxation of a slab in our DFT code, 2 runs (72 to 80 atoms): 102 to 138 s each on 16 vCPUs (Intel Xeon)."]}